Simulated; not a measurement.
{"material": "Fm-3m NbN(100) on F-43m AlAs(110)", "family": "metals on semiconductors and insulators", "design": {"substrate": "AlAs", "film": "NbN", "fit": 1}, "method": "One abrupt interface between two stoichiometric slabs in vacuum, at 0 K, with the film strained to the substrate. Each crystal was relaxed beforehand in r²SCAN+rVV10 in VASP. The learned potential PET-MAD ranked its faces and endings, and with D3 chose the arrangement, and but for a ferromagnet set the film's thinning and inner displacements and each slab's far face, which DFT holds as they are. r²SCAN+rVV10 in our DFT code (PAW, 480 eV, dipole correction) relaxed up to 6 Å on each side of the interface, and the same atoms of each slab alone, for up to three pairs of endings. The values are those of the pair with the highest work of separation less what its two cuts cost in the potential. Band edges are those of the unstrained bulk crystals in HSE06, plus any spin–orbit shift from r²SCAN in VASP, lined up by the atoms' potentials in each slab's middle, and followed to the interface along any field there.", "check_against_measurements": {"summary": "The barriers were compared with published measurements on 249 pairs, whatever face was measured and with a pair's two barriers related by its measured gap, and were 0.45 eV off for electrons and 0.53 for holes (root mean square), with the largest misses on wide gaps. Their differences between two substrates under one metal beat predicting none, though for electrons only narrowly without the gaps of over 5 eV, but those between two metals on one substrate didn't: they were 0.44 eV off against 0.38, though 70% of those measured at 0.2 eV or more had the right sign. The works were compared with those of 62 pairs, mostly from liquid drops on ceramics or glass and then raised by 28% (the median by which the solid metals' calculated surface energies exceed their liquids' measured surface tensions), and were 0.76 J/m² too high on average, most of all on nitrides, SiC and diamond, and their differences were worse than predicting none (1.04 against 0.54 J/m²). The dipole is unchecked. Where two metals' barriers were calculated to differ by 0.65 eV or more, the measured difference was typically a third of that, so a ranking of metals is the calculation's, and may not hold in real contacts. The 25 electron barriers that were calculated at 0.6 eV or less, with 1.5 eV or more for holes, were 0.5 eV too low on average. About a fifth of the library was added after this comparison: most of its magnets, ordered alloys and semimetals, every crystal of over 24 atoms, and those with Pr, Nd or a noble gas. Eleven electron barriers with those metals, seven of them Cr's, were then 0.77 eV off, or 0.43 without Cr on BN, which was 2.2 eV too low. Three more were stopped unfinished.", "properties": {"electron barrier": {"bar": "missed, with an error in a change of substrate of 0.63 eV, against a bar of 0.40 and 1.31 for predicting no change", "least_change_taken_as_resolved": "0.65 eV"}, "hole barrier": {"bar": "missed, with an error in a change of substrate of 0.80 eV, against a bar of 0.40 and 1.71 for predicting no change", "least_change_taken_as_resolved": "0.8 eV"}}, "failed": {"a barrier's change between two metals on one substrate": "an error of 0.44 eV, against a bar of 0.40 and 0.38 for predicting no change", "work of separation": "an error in a change of 1.04 J/m², against a bar of 0.45 and 0.54 for predicting no change"}}, "known_limit": "Against measurements of liquid metals on crystals with a gap, this method's works of separation did worse than predicting no change. They are those of ideal, clean faces, and can be many times the measured ones, above all on diamond, SiC and nitrides. Our DFT code often warns that a k-mesh, which is shifted off Γ, lacks the crystal's symmetry. For 107 bulk crystals with that warning, the HSE06 gaps were within 0.1 eV of VASP's. Its effect on the slabs is untested.", "warnings": ["Nothing tests whether the two crystals would react, or whether this interface could be grown. Other faces, endings or oxygen contents can give very different values."], "substrate": {"formula": "AlAs", "space_group": "F-43m", "lattice_lengths_A": [5.667, 5.667, 5.667], "face": "(110)", "cells_in_the_ending": 1, "outer_planes_before_relaxing": "AlAs, AlAs at 2.0 Å", "hse06_gap_eV": 1.98, "spin_orbit_coupling_included": true, "bare_ionisation_energy_eV": 5.74, "bare_electron_affinity_eV": 3.76}, "film": {"formula": "NbN", "space_group": "Fm-3m", "lattice_lengths_A": [4.404, 4.404, 4.404], "face": "(100)", "cells_in_the_ending": 1, "outer_planes_before_relaxing": "NbN, NbN at 2.2 Å", "bare_work_function_eV": 3.1}, "fit": "12 cells of NbN(100) on 5 of AlAs(110), with [02-1] along [1-11], in 113.6 Å² and 234 atoms; the film is strained by +1.7% and −4.1% in the plane and +0.7% along its normal", "values": {"electron_barrier_eV": 0.87, "hole_barrier_eV": 1.11, "work_of_separation_J_per_m2": 0.95, "shortest_distance_across_A": 1.89, "interface_dipole_eV": -1.54}, "standard_errors": {}, "definitions": {"electron_barrier_eV": "The substrate's conduction edge less the Fermi level.", "hole_barrier_eV": "The Fermi level less the substrate's valence edge.", "work_of_separation_J_per_m2": "The energy to part the interface into two relaxed slabs, with the film still strained.", "shortest_distance_across_A": "The shortest distance between an atom of the substrate and one of the film.", "interface_dipole_eV": "How far joining raises the film's levels against the substrate's, from where a common vacuum level puts them."}, "search": ["the learned potential PET-MAD, with D3's dispersion, relaxed 32 placings, and has a work of separation of 0.84 J/m² for this one", "AlAs ends, before relaxing and in one cell of its face, in AlAs, AlAs at 2.0 Å", "NbN ends, before relaxing and in one cell of its face, in NbN, NbN at 2.2 Å"], "other_endings": [], "bonding": "shortest distance across 1.89 Å (N–Al, the film's atom first); contacts within 1.17 times their covalent radii and 0.7 Å of both atoms' shortest: N–Al 0.9 per nm² at 1.89 Å, Nb–As 7.0 per nm² at 2.75–3.25 Å, Nb–Al 2.6 per nm² at 2.80–3.31 Å", "structure": {"cell_A": [[-8.015, 5.667, 0.0], [-4.007, -11.334, 0.0], [0.0, 0.0, 43.2]], "symbols": "Al As Al As Al As Al As Al As Al As Al As Al As Al As Al As Al As Al As Al As Al As Al As Al As Al As Al As Al As Al As Al As Al As Al As Al As Al As Al As Al As Al As Al As Al As Al As Al As Al As Al As Al As Al As Al As Al As Al As Al As Al As Al As Al As Al As Al As Nb N Nb N Nb N Nb N Nb N Nb N Nb N Nb N Nb N Nb N Nb N Nb N Nb N Nb N Nb N Nb N Nb N Nb N Nb N Nb N Nb N Nb N Nb N Nb N Nb N Nb N Nb N Nb N Nb N Nb N Nb N Nb N Nb N Nb N Nb N Nb N Nb N Nb N Nb N Nb N Nb N Nb N Nb N Nb N Nb N Nb N Nb N Nb N Nb N Nb N Nb N Nb N Nb N Nb N Nb N Nb N Nb N Nb N Nb N Nb N Nb N Nb N Nb N Nb N Nb N Nb N Nb N Nb N Nb N Nb N Nb N Nb N", "substrate_atoms": 90, "positions_from_the_learned_potential_A": [[-8.02, -6.1, 7.29], [-6.01, -1.59, 6.61], [-6.01, -2.82, 8.73], [-8.02, -4.24, 8.84], [-8.01, -5.68, 10.85], [-6.01, -1.44, 10.81], [-6.01, -2.83, 12.83], [-8.01, -4.25, 12.83], [-8.01, -5.67, 14.83], [-6.01, -1.42, 14.83], [-6.01, -2.83, 16.84], [-8.01, -4.25, 16.84], [-8.04, -5.69, 18.81], [-6.01, -1.38, 18.81], [-6.12, -2.75, 20.81], [-8.05, -4.21, 20.75], [-8.05, -5.42, 22.87], [-6.06, -1.5, 22.88], [-8.02, -0.43, 7.29], [-6.01, 4.08, 6.61], [-6.01, 2.85, 8.73], [-8.02, 1.43, 8.84], [-8.01, -0.01, 10.85], [-6.01, 4.22, 10.81], [-6.01, 2.83, 12.83], [-8.01, 1.42, 12.83], [-8.01, 0.0, 14.83], [-10.02, -7.08, 14.83], [-6.01, 2.83, 16.84], [-8.01, 1.42, 16.84], [-8.02, 0.01, 18.85], [-6.02, 4.2, 18.88], [-5.93, 2.72, 20.87], [-7.96, 1.34, 20.94], [-8.17, -0.06, 22.99], [-9.84, -7.12, 22.75], [-4.01, -6.1, 7.29], [-2.01, -1.59, 6.61], [-2.0, -2.82, 8.73], [-4.01, -4.24, 8.84], [-4.01, -5.68, 10.85], [-2.0, -1.44, 10.81], [-2.0, -2.83, 12.83], [-4.01, -4.25, 12.83], [-4.01, -5.67, 14.83], [-2.0, -1.42, 14.83], [-2.0, -2.83, 16.84], [-4.01, -4.25, 16.84], [-4.03, -5.63, 18.83], [-1.98, -1.42, 18.83], [-1.88, -2.87, 20.79], [-4.05, -4.08, 20.78], [-4.19, -5.9, 22.3], [-1.87, -1.7, 22.9], [-4.01, -0.43, 7.29], [-6.01, -7.25, 6.61], [-6.01, -8.49, 8.73], [-4.01, 1.43, 8.84], [-4.01, -0.01, 10.85], [-6.01, -7.11, 10.81], [-6.01, -8.5, 12.83], [-4.01, 1.42, 12.83], [-4.01, 0.0, 14.83], [-6.01, -7.08, 14.83], [-6.01, -8.5, 16.84], [-4.01, 1.42, 16.84], [-3.99, -0.02, 18.82], [-6.02, -7.08, 18.85], [-6.07, -8.51, 20.84], [-3.95, 1.3, 20.87], [-3.93, -0.16, 22.87], [-6.2, -7.09, 22.84], [-8.02, 5.24, 7.29], [-10.02, -1.59, 6.61], [-10.02, -2.82, 8.73], [-4.01, -9.91, 8.84], [-8.01, 5.65, 10.85], [-10.02, -1.44, 10.81], [-10.02, -2.83, 12.83], [-4.01, -9.92, 12.83], [-4.01, -11.33, 14.83], [-10.02, -1.42, 14.83], [-10.02, -2.83, 16.84], [-4.01, -9.92, 16.84], [-12.0, -5.68, 18.83], [-10.05, -1.39, 18.84], [-10.05, -2.85, 20.79], [-4.05, -9.9, 20.84], [-7.91, 5.38, 22.53], [-10.22, -1.42, 22.77], [-4.38, 2.24, 36.31], [-6.38, -8.15, 36.59], [-6.38, -8.15, 34.38], [-4.38, 2.24, 34.17], [-4.39, 2.24, 32.0], [-6.39, -8.16, 32.0], [-6.54, -8.16, 29.84], [-4.55, 2.25, 29.76], [-4.32, 2.35, 27.51], [-6.29, -8.08, 27.63], [-6.43, -8.14, 25.45], [-4.43, 2.31, 25.28], [-7.39, 3.18, 36.31], [-9.39, -7.21, 36.59], [-9.39, -7.21, 34.38], [-7.38, 3.18, 34.17], [-7.39, 3.18, 32.0], [-9.39, -7.21, 32.0], [-9.31, -7.08, 29.83], [-7.3, 3.28, 29.75], [-7.51, 3.15, 27.48], [-9.54, -7.21, 27.64], [-9.47, -7.2, 25.43], [-7.45, 3.23, 25.3], [-2.38, -1.54, 36.31], [-0.37, -0.6, 36.59], [-0.37, -0.59, 34.38], [-2.37, -1.54, 34.17], [-2.38, -1.54, 32.0], [-0.38, -0.6, 32.0], [-0.54, -0.62, 29.84], [-2.59, -1.53, 29.86], [-2.28, -1.43, 27.69], [-0.26, -0.51, 27.6], [-0.55, -0.62, 25.41], [-2.53, -1.49, 25.6], [-5.39, -0.6, 36.31], [-3.38, 0.35, 36.59], [-3.38, 0.35, 34.38], [-5.38, -0.6, 34.17], [-5.39, -0.6, 32.0], [-3.38, 0.35, 32.0], [-3.27, 0.5, 29.87], [-5.25, -0.47, 29.85], [-5.5, -0.65, 27.68], [-3.5, 0.36, 27.68], [-3.37, 0.5, 25.49], [-5.37, -0.51, 25.56], [-8.39, 0.35, 36.31], [-6.38, 1.29, 36.59], [-6.38, 1.29, 34.38], [-8.39, 0.35, 34.17], [-8.39, 0.35, 32.0], [-6.39, 1.29, 32.0], [-6.52, 1.28, 29.89], [-8.52, 0.39, 29.66], [-8.37, 0.44, 27.32], [-6.33, 1.34, 27.63], [-6.43, 1.38, 25.51], [-8.35, 0.4, 24.9], [-3.38, -4.38, 36.31], [-1.38, -3.43, 36.59], [-1.37, -3.43, 34.38], [-3.38, -4.37, 34.17], [-3.38, -4.38, 32.0], [-1.38, -3.43, 32.0], [-1.31, -3.3, 29.83], [-3.28, -4.27, 29.71], [-3.45, -4.41, 27.41], [-1.5, -3.42, 27.57], [-1.43, -3.31, 25.37], [-3.4, -4.32, 25.16], [-6.39, -3.43, 36.31], [-4.38, -2.49, 36.59], [-4.38, -2.48, 34.38], [-6.38, -3.43, 34.17], [-6.39, -3.43, 32.0], [-4.38, -2.49, 32.0], [-4.55, -2.51, 29.84], [-6.58, -3.42, 29.78], [-6.32, -3.32, 27.55], [-4.27, -2.44, 27.63], [-4.54, -2.49, 25.49], [-6.46, -3.47, 25.38], [-9.39, -2.49, 36.31], [-7.39, -1.54, 36.59], [-7.39, -1.54, 34.38], [-9.39, -2.48, 34.17], [-9.39, -2.49, 32.0], [-7.39, -1.54, 32.0], [-7.29, -1.38, 29.85], [-9.26, -2.36, 29.83], [-9.5, -2.52, 27.62], [-7.53, -1.52, 27.64], [-7.24, -1.51, 25.45], [-9.34, -2.48, 25.45], [-4.38, -7.21, 36.31], [-2.38, -6.27, 36.59], [-2.38, -6.26, 34.38], [-4.38, -7.21, 34.17], [-4.39, -7.21, 32.0], [-2.38, -6.27, 32.0], [-2.5, -6.27, 29.84], [-4.55, -7.19, 29.79], [-4.28, -7.09, 27.57], [-2.28, -6.2, 27.59], [-2.44, -6.3, 25.39], [-4.41, -7.19, 25.42], [-7.39, -6.26, 36.31], [-5.38, -5.32, 36.59], [-5.38, -5.32, 34.38], [-7.38, -6.26, 34.17], [-7.39, -6.27, 32.0], [-5.39, -5.32, 32.0], [-5.28, -5.17, 29.89], [-7.27, -6.14, 29.86], [-7.53, -6.31, 27.69], [-5.5, -5.31, 27.64], [-5.32, -5.26, 25.51], [-7.42, -6.25, 25.55], [-10.39, -5.32, 36.31], [-8.39, -4.38, 36.59], [-8.39, -4.37, 34.38], [-10.39, -5.32, 34.17], [-10.4, -5.32, 32.0], [-8.39, -4.38, 32.0], [-8.56, -4.4, 29.81], [-10.59, -5.32, 29.81], [-10.3, -5.21, 27.59], [-8.28, -4.31, 27.63], [-8.47, -4.36, 25.47], [-10.45, -5.28, 25.39], [-5.39, -10.04, 36.31], [-3.38, -9.1, 36.59], [-3.38, -9.1, 34.38], [-5.38, -10.04, 34.17], [-5.39, -10.04, 32.0], [-3.38, -9.1, 32.0], [-3.28, -8.95, 29.83], [-5.27, -9.92, 29.75], [-5.48, -10.06, 27.49], [-3.52, -9.1, 27.62], [-3.36, -9.04, 25.51], [-5.38, -9.99, 25.23]], "relaxed_positions_A": [[-8.02, -6.1, 7.29], [-6.01, -1.59, 6.61], [-6.01, -2.82, 8.73], [-8.02, -4.24, 8.84], [-8.01, -5.68, 10.85], [-6.01, -1.44, 10.81], [-6.01, -2.83, 12.83], [-8.01, -4.25, 12.83], [-8.01, -5.67, 14.83], [-6.01, -1.42, 14.83], [-6.01, -2.83, 16.84], [-8.01, -4.25, 16.84], [-8.03, -5.68, 18.84], [-5.99, -1.4, 18.82], [-6.1, -2.75, 20.86], [-8.03, -4.21, 20.79], [-8.11, -5.36, 22.95], [-6.05, -1.53, 22.96], [-8.02, -0.43, 7.29], [-6.01, 4.08, 6.61], [-6.01, 2.85, 8.73], [-8.02, 1.43, 8.84], [-8.01, -0.01, 10.85], [-6.01, 4.22, 10.81], [-6.01, 2.83, 12.83], [-8.01, 1.42, 12.83], [-8.01, 0.0, 14.83], [-10.02, -7.08, 14.83], [-6.01, 2.83, 16.84], [-8.01, 1.42, 16.84], [-8.01, -0.02, 18.82], [-6.01, 4.21, 18.88], [-5.93, 2.76, 20.89], [-7.95, 1.36, 20.84], [-8.14, -0.12, 22.78], [-9.85, -7.1, 22.82], [-4.01, -6.1, 7.29], [-2.01, -1.59, 6.61], [-2.0, -2.82, 8.73], [-4.01, -4.24, 8.84], [-4.01, -5.68, 10.85], [-2.0, -1.44, 10.81], [-2.0, -2.83, 12.83], [-4.01, -4.25, 12.83], [-4.01, -5.67, 14.83], [-2.0, -1.42, 14.83], [-2.0, -2.83, 16.84], [-4.01, -4.25, 16.84], [-4.03, -5.65, 18.83], [-2.0, -1.43, 18.83], [-1.9, -2.87, 20.8], [-4.04, -4.11, 20.78], [-4.14, -5.88, 22.38], [-1.9, -1.71, 22.94], [-4.01, -0.43, 7.29], [-6.01, -7.25, 6.61], [-6.01, -8.49, 8.73], [-4.01, 1.43, 8.84], [-4.01, -0.01, 10.85], [-6.01, -7.11, 10.81], [-6.01, -8.5, 12.83], [-4.01, 1.42, 12.83], [-4.01, 0.0, 14.83], [-6.01, -7.08, 14.83], [-6.01, -8.5, 16.84], [-4.01, 1.42, 16.84], [-3.99, 0.01, 18.86], [-6.02, -7.09, 18.88], [-6.08, -8.46, 20.94], [-3.96, 1.32, 20.94], [-3.93, -0.16, 22.96], [-6.19, -7.0, 23.0], [-8.02, 5.24, 7.29], [-10.02, -1.59, 6.61], [-10.02, -2.82, 8.73], [-4.01, -9.91, 8.84], [-8.01, 5.65, 10.85], [-10.02, -1.44, 10.81], [-10.02, -2.83, 12.83], [-4.01, -9.92, 12.83], [-4.01, -11.33, 14.83], [-10.02, -1.42, 14.83], [-10.02, -2.83, 16.84], [-4.01, -9.92, 16.84], [-12.02, -5.68, 18.83], [-10.04, -1.4, 18.83], [-10.05, -2.87, 20.79], [-4.07, -9.9, 20.84], [-7.96, 5.24, 22.38], [-10.2, -1.47, 22.78], [-4.5, 2.24, 36.47], [-6.5, -8.15, 36.76], [-6.5, -8.14, 34.55], [-4.5, 2.25, 34.34], [-4.5, 2.24, 32.17], [-6.51, -8.15, 32.17], [-6.58, -8.28, 30.01], [-4.64, 2.23, 29.94], [-4.4, 2.33, 27.67], [-6.38, -8.12, 27.77], [-6.52, -8.18, 25.59], [-4.61, 2.23, 25.44], [-7.51, 3.19, 36.47], [-9.51, -7.2, 36.76], [-9.51, -7.2, 34.55], [-7.5, 3.19, 34.34], [-7.51, 3.19, 32.17], [-9.51, -7.2, 32.17], [-9.44, -7.08, 30.03], [-7.37, 3.19, 29.88], [-7.5, 3.16, 27.58], [-9.58, -7.21, 27.8], [-9.66, -7.3, 25.56], [-7.57, 3.18, 25.33], [-2.5, -1.53, 36.47], [-0.49, -0.59, 36.76], [-0.49, -0.59, 34.55], [-2.49, -1.53, 34.34], [-2.5, -1.53, 32.17], [-0.5, -0.59, 32.17], [-0.54, -0.7, 30.01], [-2.63, -1.54, 30.01], [-2.38, -1.4, 27.81], [-0.32, -0.56, 27.77], [-0.58, -0.59, 25.63], [-2.54, -1.53, 25.73], [-5.5, -0.59, 36.47], [-3.5, 0.36, 36.76], [-3.5, 0.36, 34.55], [-5.5, -0.59, 34.34], [-5.51, -0.59, 32.17], [-3.5, 0.35, 32.17], [-3.37, 0.49, 30.04], [-5.34, -0.57, 30.04], [-5.6, -0.67, 27.86], [-3.62, 0.34, 27.84], [-3.44, 0.52, 25.62], [-5.48, -0.58, 25.75], [-8.51, 0.36, 36.47], [-6.5, 1.3, 36.76], [-6.5, 1.3, 34.55], [-8.5, 0.36, 34.34], [-8.51, 0.36, 32.17], [-6.51, 1.3, 32.17], [-6.61, 1.21, 30.04], [-8.64, 0.36, 29.86], [-8.51, 0.35, 27.6], [-6.47, 1.3, 27.77], [-6.65, 1.23, 25.63], [-8.36, 0.41, 24.58], [-3.5, -4.37, 36.47], [-1.49, -3.42, 36.76], [-1.49, -3.42, 34.55], [-3.49, -4.37, 34.34], [-3.5, -4.37, 32.17], [-1.5, -3.42, 32.17], [-1.39, -3.32, 30.03], [-3.34, -4.36, 29.86], [-3.56, -4.39, 27.53], [-1.52, -3.41, 27.7], [-1.43, -3.46, 25.49], [-3.43, -4.36, 25.25], [-6.51, -3.42, 36.47], [-4.5, -2.48, 36.76], [-4.5, -2.48, 34.55], [-6.5, -3.42, 34.34], [-6.51, -3.42, 32.17], [-4.5, -2.48, 32.17], [-4.58, -2.61, 29.98], [-6.66, -3.43, 30.01], [-6.39, -3.33, 27.79], [-4.34, -2.43, 27.8], [-4.58, -2.54, 25.67], [-6.53, -3.44, 25.64], [-9.51, -2.48, 36.47], [-7.5, -1.53, 36.76], [-7.5, -1.53, 34.55], [-9.51, -2.48, 34.34], [-9.51, -2.48, 32.17], [-7.51, -1.54, 32.17], [-7.43, -1.41, 30.01], [-9.34, -2.48, 29.95], [-9.57, -2.54, 27.71], [-7.6, -1.57, 27.74], [-7.51, -1.48, 25.55], [-9.44, -2.5, 25.47], [-4.5, -7.2, 36.47], [-2.5, -6.26, 36.76], [-2.49, -6.25, 34.55], [-4.5, -7.2, 34.34], [-4.5, -7.2, 32.17], [-2.5, -6.26, 32.17], [-2.55, -6.37, 30.02], [-4.65, -7.19, 29.99], [-4.4, -7.13, 27.78], [-2.45, -6.23, 27.69], [-2.28, -6.21, 25.46], [-4.38, -7.19, 25.62], [-7.51, -6.26, 36.47], [-5.5, -5.31, 36.76], [-5.5, -5.31, 34.55], [-7.5, -6.25, 34.34], [-7.51, -6.26, 32.17], [-5.5, -5.31, 32.17], [-5.38, -5.16, 30.03], [-7.33, -6.26, 30.0], [-7.61, -6.34, 27.81], [-5.58, -5.32, 27.81], [-5.35, -5.33, 25.67], [-7.51, -6.28, 25.7], [-10.51, -5.31, 36.47], [-8.51, -4.37, 36.76], [-8.51, -4.36, 34.55], [-10.51, -5.31, 34.34], [-10.51, -5.31, 32.17], [-8.51, -4.37, 32.17], [-8.61, -4.51, 30.01], [-10.65, -5.3, 29.92], [-10.38, -5.25, 27.66], [-8.36, -4.34, 27.84], [-8.52, -4.4, 25.63], [-10.52, -5.32, 25.44], [-5.5, -10.03, 36.47], [-3.5, -9.09, 36.76], [-3.5, -9.09, 34.55], [-5.5, -10.03, 34.34], [-5.51, -10.03, 32.17], [-3.5, -9.09, 32.17], [-3.39, -8.96, 30.0], [-5.32, -10.02, 29.92], [-5.56, -10.13, 27.68], [-3.59, -9.13, 27.79], [-3.43, -9.05, 25.7], [-5.42, -10.0, 25.38]], "largest_force_eV_per_A": 0.093}, "run_times": ["structure search with the learned potential PET-MAD and D3 (234 atoms): 351 s on 16 vCPUs (AMD EPYC).", "r²SCAN+rVV10 potentials and edges of a bulk crystal in our DFT code (2 atoms): 4 s on 16 vCPUs (AMD EPYC).", "HSE06 band edges of a bulk crystal in our DFT code (2 atoms): 6 s on 16 vCPUs (AMD EPYC).", "r²SCAN+rVV10 relaxation of a slab in our DFT code, 4 runs (90 to 234 atoms): 33 to 2,350 s each on 16 vCPUs (AMD EPYC, Intel Xeon).", "r²SCAN+rVV10 single point of a slab in our DFT code (234 atoms): 271 s on 60 vCPUs (AMD EPYC).", "r²SCAN+rVV10 single point of a slab in our DFT code, 2 runs (90 to 144 atoms): 172 to 313 s each on 16 vCPUs (AMD EPYC, Intel Xeon)."]}